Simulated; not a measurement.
{"reaction": "Sc(N(CH3)2)3 + CH3OH → Sc(N(CH3)2)2(CH3O) + HN(CH3)2", "what": "Protolysis in the gas: the CH3O of CH3OH takes the place of N(CH3)2 on Sc, and that leaves with its H.", "about": "One reaction of two uncharged molecules in the gas. The first is a precursor for atomic layer or chemical vapour deposition, a fragment of one or the product of its earlier exchanges, and the other a co-reactant, etchant, by-product or radical that it may meet. Such reactions run where doses overlap, and are only analogues of those on a surface. The reaction was listed by rule, so the same pair may react faster in another way, and its molecules may never have been made. Each is taken as a monomer, though some, such as BH3 and many of Al's, dimerise. Formulas show which atoms are joined, and no multiple bonds.", "method": {"program": "PySCF 2.15.1, in Gaussian basis sets with density fitting. Elements beyond Kr have scalar-relativistic core potentials, and lighter ones no relativity.", "search": "The learned potential OrbMol-v2 searched each molecule's shapes, conformers and spins. It sought the path from random guesses with the bonds half made, and by drawing the free molecules together, and followed each saddle down on both sides. Isomers of one complex are taken to interconvert freely.", "structures": "The lowest few forms of each molecule and the lowest path's saddles were relaxed in ωB97X-D3(BJ), in def2-TZVP with def2-SVP on C and H. So were that path's intermediates, and the reactants' complex and the deepest one where the potential binds them by over 34 kJ/mol, in one whole spin. That functional also gave the harmonic vibrations (by finite differences), the dipoles, the Mayer bond orders and the Hirshfeld charges, whose free atoms are spherical, spin-restricted Hartree–Fock ones.", "energies": "Single points on those structures in def2-TZVPD, with no counterpoise correction. ωB97M-V is the main method, and each molecule has the spin that is lowest in it. Open shells are unrestricted, and so is a singlet saddle, pair's complex or molecule with a partly filled d shell, where ωB97X-D3(BJ) finds that lower. Those states were tested for stability only in that functional, from which the others start. The d⁰ molecules of Cr, Ru and Os were tested too, unless a doubt says otherwise, but are taken as open shells only where all four functionals prefer that by 8 kJ/mol or more, since exact exchange favours it. Other singlet molecules are restricted and untested. r²SCAN has no exact exchange, and usually puts barriers too low. Spin–orbit coupling is left out, but for the levels of free O, OH and halogen atoms, which are from separate first-order PBE0 runs in our DFT code.", "thermal_terms": "Ideal gases at 1 bar, of rigid rotors with unscaled harmonic vibrations, each in one conformer. The entropy of modes under about 100 cm⁻¹ is damped by Grimme's formula. All the methods share these terms.", "rates": "Transition-state theory from the free reactants over each saddle, with Eckart's tunnelling. That is in series with their meeting, as hard spheres 5 Å across, and with the products' parting, by detailed balance with such a meeting (or for a single product, with its falling apart at kT/h). They're forward rates, in the limit of high pressure, with any complex in a steady state. An error of 10 kJ/mol changes one eightfold at 300 °C. The shared entropies' error can be tenfold too, and isn't in the spread."}, "known_errors": ["Against measurements on small molecules, ωB97M-V missed three of our five marks. Its reaction enthalpies are off by 7 kJ/mol on average (8%) in 27 cases with no transition metal, which passed, and by 20 (24%) in 14 with one, which missed. Its 16 rates of abstraction are off threefold on average, which passed. Its 12 other rates are off twentyfold, and their changes between like cases by 106%, which missed. The worst are its only two of transition metals: Ti(NMe2)4 with NH3 is ten million times too slow, for no known reason, and Fe(CO)4 with H2, which changes spin, 20,000 times too fast. Its 20 activation energies are off by 7 kJ/mol (42%), which missed. In that order CCSD(T), which lacks that Ti case, is off by 6%, 16%, elevenfold, eightfold and 21%. Four more cases have no calculated rate. Nearly all the rates are of silanes and germanes, and none is of Mo, W, Ru, Rh or Ir, nor of an exchange between centres, a silylation, an addition to an oxo or a transfer of O.", "In 47 random cases with a rate, most of them small, a separate search from other random starts gave one over ten times higher in 1 (2%), by 300,000 times, and over ten times lower in 2.", "DFT refines only the potential's lowest saddle for a stage, unless that fails. "], "molecules": {"Sc(N(CH3)2)3": {"spin": "singlet", "reacting_bonds": ["Sc–N 2.00 Å, order 0.88"], "charges_e": ["Sc +0.68"], "dipole_D": 0.02, "symmetry_number": 6}, "CH3OH": {"spin": "singlet", "reacting_bonds": ["H–O 0.96 Å, order 0.98"], "dipole_D": 1.78, "symmetry_number": 1}, "Sc(N(CH3)2)2(CH3O)": {"spin": "singlet", "reacting_bonds": ["Sc–O 1.88 Å, order 0.85"], "charges_e": ["Sc +0.73"], "dipole_D": 0.24, "symmetry_number": 1}, "HN(CH3)2": {"spin": "singlet", "reacting_bonds": ["H–N 1.01 Å, order 0.98"], "dipole_D": 1.07, "symmetry_number": 1}}, "reaction_enthalpy_at_298_K_kJ_mol": {"ωB97M-V": -81.7, "PW6B95-D3(BJ)": -81.8, "PBE0-D3(BJ)": -78.1, "r²SCAN-D4": -80.9, "range": "3.7 kJ/mol, 5% of their mean size", "signs": "agree"}, "of_which_zero_point_kJ_mol": 3.3, "reaction_entropy_at_298_K_J_mol_K": 23.3, "ωB97M-V_reaction_free_energy_at_1_bar_kJ_mol": {"100 °C": -90.2, "200 °C": -92.1, "300 °C": -93.9, "400 °C": -95.6}, "paths": [{"whole_spin": "singlet", "tries": 88, "path": "The lowest found. A lower one may exist.", "stages": [{"no_barrier": "On the potential the free reactants can fall together into the products' complex with no barrier. ωB97X-D3(BJ) single points at 21 places on that approach, from +4 to -220 kJ/mol over those molecules in their lowest spins, show none over 4 kJ/mol, though one between two of them wouldn't show, and that functional and basis tend to bind more than ωB97M-V does."}], "lowest_complexes_found": [{"what": "the products' complex", "enthalpy_over_the_free_reactants_at_298_K_kJ_mol": {"ωB97M-V": -203.4, "PW6B95-D3(BJ)": -197.4, "PBE0-D3(BJ)": -197.6, "r²SCAN-D4": -201.6, "range": "6.0 kJ/mol, 3% of their mean size", "signs": "agree"}, "entropy_at_298_K_J_mol_K": -144.8, "parting": ["Sc–N 2.29 Å, order 0.33", "H–O 3.30 Å, order 0.00"], "forming": ["Sc–O 1.90 Å, order 0.80", "H–N 1.02 Å, order 0.95"], "charge_on_the_first_reactants_atoms_e": 0.16}, {"what": "the reactants' complex", "enthalpy_over_the_free_reactants_at_298_K_kJ_mol": {"ωB97M-V": -93.2, "PW6B95-D3(BJ)": -88.7, "PBE0-D3(BJ)": -88.6, "r²SCAN-D4": -93.5, "range": "4.9 kJ/mol, 5% of their mean size", "signs": "agree"}, "entropy_at_298_K_J_mol_K": -144.8, "parting": ["Sc–N 2.02 Å, order 0.83", "H–O 0.97 Å, order 0.92"], "forming": ["Sc–O 2.24 Å, order 0.32", "H–N 2.72 Å, order 0.00"], "charge_on_the_first_reactants_atoms_e": -0.25}]}], "rates": {"no_saddle": "The methods enter only by the reaction's free energy, so their agreement says nothing of the rate's error.", "°C": [100, 200, 300, 400], "log10_rate_constant_cm3_per_molecule_and_s": {"hard spheres": [-9.4, -9.3, -9.3, -9.2]}, "ωB97M-V_log10_chance_per_collision": [0.0, 0.0, 0.0, 0.0], "ωB97M-V_limited_at_300_°C_by": "the reactants' meeting, so this is only a ceiling, and the need to line up can make the real rate far lower"}, "run_times": ["search over shapes, conformers and spins, with the learned potential OrbMol-v2 (28 atoms): 89 s on 16 vCPUs (AMD EPYC).", "ωB97X-D3(BJ) relaxations and vibrations, and single points in four functionals, in PySCF (28 atoms): 1,574 s on 16 vCPUs (AMD EPYC).", "search over shapes, conformers and spins, with the learned potential OrbMol-v2, 3 runs (6 to 24 atoms): 12 to 46 s each on 4 vCPUs (AMD EPYC, Intel Xeon).", "ωB97X-D3(BJ) relaxations and vibrations, and single points in four functionals, in PySCF, 2 runs (6 to 10 atoms): 31 to 95 s each on 4 vCPUs (AMD EPYC).", "ωB97X-D3(BJ) relaxations and vibrations, and single points in four functionals, in PySCF (24 atoms): 2,103 s on 8 vCPUs (Intel Xeon).", "search for a reaction's path, with the learned potential OrbMol-v2 (34 atoms): 762 s on 16 vCPUs (Intel Xeon).", "ωB97X-D3(BJ) single points along a path, in PySCF (34 atoms): 820 s on 16 vCPUs (AMD EPYC).", "ωB97X-D3(BJ) relaxation of a complex, its vibrations, and single points in four functionals, in PySCF, 2 runs (34 atoms): 4,416 to 5,015 s each on 16 vCPUs (AMD EPYC, Intel Xeon)."]}